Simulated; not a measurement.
{"material": "C2/m Ni₃Sn₄(20-1) on Pnma YCuS₂(001)", "family": "metals on semiconductors and insulators", "design": {"substrate": "YCuS2", "film": "Ni3Sn4", "fit": 1}, "method": "One abrupt interface between two stoichiometric slabs in vacuum, at 0 K, with the film strained to the substrate. Indices are on the axes of each space group's standard setting. Each crystal was relaxed beforehand in r²SCAN+rVV10 in VASP. The learned potential PET-MAD ranked its faces and endings, and with D3 chose the arrangement, and but for magnetic metals and some other magnets set the film's thinning and inner displacements and each slab's far face, which DFT holds as they are. r²SCAN+rVV10 in our DFT code (PAW, 480 eV, dipole correction) relaxed up to 6 Å on each side of the interface, and the same atoms of each slab alone, for up to three pairs of endings. The values are those of the pair with the highest work of separation less the cost of its two cuts, which is the potential's less what the bare slabs gain in DFT. Band edges are those of the unstrained bulk crystals in HSE06, plus any spin–orbit shift from r²SCAN in VASP, lined up by the atoms' potentials in each slab's middle, and followed to the interface along any field there.", "check_against_measurements": {"summary": "The barriers were compared with published measurements on 249 pairs, whatever face was measured and with a pair's two barriers related by its measured gap, and were 0.45 eV off for electrons and 0.53 for holes (root mean square), with the largest misses on wide gaps. Their differences between two substrates under one metal beat predicting none, though for electrons only narrowly without the gaps of over 5 eV, but those between two metals on one substrate didn't: they were 0.44 eV off against 0.38, though 70% of those measured at 0.2 eV or more had the right sign. The works were compared with those of 62 pairs, mostly from liquid drops on ceramics or glass and then raised by 28% (the median by which the solid metals' calculated surface energies exceed their liquids' measured surface tensions), and were 0.76 J/m² too high on average, most of all on nitrides, SiC and diamond, and their differences were worse than predicting none (1.04 against 0.54 J/m²). The dipole is unchecked. Where two metals' barriers were calculated to differ by 0.65 eV or more, the measured difference was typically a third of that, so a ranking of metals is the calculation's, and may not hold in real contacts. The 25 electron barriers that were calculated at 0.6 eV or less, with 1.5 eV or more for holes, were 0.5 eV too low on average. About a fifth of the library was added after this comparison: most of its magnets, ordered alloys and semimetals, every crystal of over 24 atoms, and those with Pr, Nd or a noble gas. Eleven electron barriers with those metals, seven of them Cr's, were then 0.77 eV off, or 0.43 without Cr on BN, which was 2.2 eV too low. Three more were stopped unfinished.", "properties": {"electron barrier": {"bar": "missed, with an error in a change of substrate of 0.63 eV, against a bar of 0.40 and 1.31 for predicting no change", "least_change_taken_as_resolved": "0.65 eV"}, "hole barrier": {"bar": "missed, with an error in a change of substrate of 0.80 eV, against a bar of 0.40 and 1.71 for predicting no change", "least_change_taken_as_resolved": "0.8 eV"}}, "failed": {"a barrier's change between two metals on one substrate": "an error of 0.44 eV, against a bar of 0.40 and 0.38 for predicting no change", "work of separation": "an error in a change of 1.04 J/m², against a bar of 0.45 and 0.54 for predicting no change"}}, "known_limit": "Against measurements of liquid metals on crystals with a gap, this method's works of separation did worse than predicting no change. They are those of ideal, clean faces, and can be many times the measured ones, above all on diamond, SiC and nitrides.", "warnings": ["Nothing tests how far the two crystals would react in time, or whether this interface could be grown. Other faces, endings or oxygen contents can give very different values."], "caution": "Some of these results are doubtful; see the notes after them.", "substrate": {"formula": "YCuS2", "space_group": "Pnma", "lattice_lengths_A": [13.398, 3.93, 6.229], "face": "(001)", "cells_in_the_ending": 1, "outer_planes_before_relaxing": "Cu, S₂ at 0.8 Å, Y₂ at 2.3 Å (the cut goes through a plane of S₄, and leaves it partly filled, with S₂)", "on_the_relaxed_bare_face": "each element's outermost atom lies at a depth of 0.0 Å for Cu, 0.3 Å for S and 1.8 Å for Y", "hse06_gap_eV": 2.65, "r2scan_rvv10_gap_without_spin_orbit_coupling_eV": 1.89, "spin_orbit_coupling_included": true, "bare_ionisation_energy_eV": 6.16, "bare_electron_affinity_eV": 3.51}, "film": {"formula": "Ni3Sn4", "space_group": "C2/m", "lattice_lengths_A": [12.135, 4.041, 5.201], "face": "(20-1)", "cells_in_the_ending": 1, "outer_planes_before_relaxing": "Sn, Ni at 0.3 Å, Ni at 0.7 Å, Ni at 1.2 Å", "on_the_relaxed_bare_face": "each element's outermost atom lies at a depth of 0.0 Å for Sn and 0.6 Å for Ni", "note": "The lattice lengths are the unstrained crystal's, and the bare levels the strained film's.", "bare_work_function_eV": 4.4}, "fit": "2 cells of Ni₃Sn₄(20-1) on 1 of YCuS₂(001), with [010] along [010], in 52.7 Å² and 90 atoms; the film is strained by −2.6% and −2.7% in the plane and +2.3% along its normal", "values": {"electron_barrier_eV": 1.06, "hole_barrier_eV": 1.59, "work_of_separation_J_per_m2": 0.72, "shortest_distance_across_A": 2.3, "interface_dipole_eV": -0.17}, "standard_errors": {}, "definitions": {"electron_barrier_eV": "The substrate's conduction edge less the Fermi level.", "hole_barrier_eV": "The Fermi level less the substrate's valence edge.", "work_of_separation_J_per_m2": "The energy to part the interface into two relaxed slabs, with the film still strained.", "shortest_distance_across_A": "The shortest distance between an atom of the substrate and one of the film.", "interface_dipole_eV": "How far joining raises the film's levels against the substrate's, from where a common vacuum level puts them."}, "search": ["the learned potential PET-MAD, with D3's dispersion, relaxed 48 placings of 3 pairs of endings, and has a work of separation of 0.79 J/m² for this one", "YCuS₂ ends, before relaxing and in one cell of its face, in Cu, S₂ at 0.8 Å, Y₂ at 2.3 Å (the cut goes through a plane of S₄, and leaves it partly filled, with S₂)", "Ni₃Sn₄ ends, before relaxing and in one cell of its face, in Sn, Ni at 0.3 Å, Ni at 0.7 Å, Ni at 1.2 Å"], "other_endings": ["in the same DFT with Ni₃Sn₄ ending in Sn, Sn at 1.3 Å, Ni at 1.7 Å, Ni at 2.1 Å (the cut goes through a plane of Sn₂, and leaves it partly filled, with Sn), which ranks 0.14 J/m² behind: electron barrier 1.10 eV, hole barrier 1.55 eV, dipole −0.12 eV and work of separation 0.61 J/m², with a bare work function of 4.49 eV for Ni₃Sn₄ and Ni–Cu nearest across (its joined cell's furthest atom, of Sn, moved 1.19 Å)", "in the same DFT with Ni₃Sn₄ ending in Sn₂, Sn at 1.6 Å, Ni at 1.9 Å, Ni at 2.4 Å, which ranks 0.33 J/m² behind: electron barrier 0.91 eV, hole barrier 1.74 eV, dipole +0.24 eV and work of separation 0.40 J/m², with a bare work function of 4.67 eV for Ni₃Sn₄ and Sn–Cu nearest across (its joined cell's furthest atom, of Cu, moved 1.01 Å; less sure, for the start of a reaction or of mixing)"], "bonding": "shortest distance across 2.30 Å (Ni–S, the film's atom first); contacts within 1.17 times their covalent radii and 0.7 Å of both atoms' shortest: Ni–S 1.9 per nm² at 2.30 Å, Ni–Cu 5.7 per nm² at 2.51–2.52 Å, Sn–S 1.9 per nm² at 2.78 Å, Sn–Cu 5.7 per nm² at 2.85–3.10 Å, Sn–Y 1.9 per nm² at 3.43 Å", "structure": {"cell_A": [[3.93, 0.0, 0.0], [0.0, 13.398, 0.0], [0.0, 0.0, 46.08]], "symbols": "Cu S S Y Y Cu S S S S Cu Y Y Cu S S S S Cu Y Y Cu S S S S Cu Y Y Cu S S S S Cu Y Y Cu S S S S Cu Y Y S S Cu Sn Sn Sn Ni Ni Ni Sn Sn Sn Sn Ni Ni Ni Sn Sn Sn Sn Ni Ni Ni Sn Sn Sn Sn Ni Ni Ni Sn Sn Sn Sn Ni Ni Ni Sn Sn Sn Sn Ni Ni Ni Sn", "substrate_atoms": 48, "positions_from_the_learned_potential_A": [[2.94, 6.17, 6.55], [0.98, 7.31, 6.94], [2.94, 3.99, 6.85], [2.94, 8.26, 8.63], [0.98, 4.75, 8.37], [0.98, 0.52, 9.69], [0.98, 9.41, 9.99], [2.94, 6.09, 10.08], [2.95, 12.85, 10.07], [0.98, 2.71, 10.14], [0.98, 7.27, 10.88], [0.98, 11.58, 11.61], [2.95, 1.8, 11.7], [2.95, 6.09, 12.42], [2.95, 10.66, 13.14], [0.98, 0.51, 13.2], [0.98, 7.21, 13.22], [2.95, 3.96, 13.28], [2.95, 12.78, 14.0], [2.95, 8.49, 14.74], [0.98, 4.91, 14.8], [0.98, 0.62, 15.53], [0.98, 9.43, 16.26], [2.95, 6.18, 16.31], [2.95, 12.88, 16.34], [0.98, 2.73, 16.39], [0.98, 7.32, 17.12], [0.98, 11.6, 17.85], [2.95, 1.79, 17.91], [2.95, 6.08, 18.65], [2.95, 10.66, 19.37], [0.98, 0.51, 19.43], [0.98, 7.21, 19.45], [2.95, 3.96, 19.5], [2.94, 12.81, 20.2], [2.95, 8.46, 20.88], [0.98, 4.88, 21.06], [0.98, 0.83, 21.78], [1.0, 9.41, 22.38], [2.95, 6.17, 22.59], [2.95, 13.06, 22.53], [0.91, 2.85, 22.92], [0.98, 7.24, 22.93], [1.0, 11.6, 23.83], [2.87, 1.73, 24.34], [3.02, 10.36, 25.15], [0.86, 0.31, 25.71], [2.52, 12.23, 26.38], [2.46, 4.21, 39.53], [0.5, 6.63, 39.32], [2.46, 8.66, 37.97], [2.46, 6.06, 37.55], [2.46, 3.38, 37.11], [0.5, 7.48, 36.62], [0.5, 4.84, 36.46], [2.46, 6.95, 35.0], [2.46, 2.57, 34.74], [0.5, 4.68, 33.42], [2.46, 8.77, 33.1], [2.46, 6.1, 32.63], [2.46, 3.45, 32.16], [0.5, 7.52, 31.78], [0.5, 2.91, 30.48], [2.46, 5.22, 30.28], [0.46, 7.34, 28.66], [0.49, 4.65, 28.61], [0.51, 2.17, 28.04], [2.43, 6.08, 27.93], [2.48, 3.68, 27.12], [0.5, 10.9, 39.53], [2.46, 13.32, 39.32], [0.49, 1.96, 37.97], [0.5, 12.76, 37.55], [0.5, 10.07, 37.11], [2.46, 0.78, 36.62], [2.46, 11.54, 36.46], [0.5, 0.26, 35.0], [0.5, 9.27, 34.74], [2.46, 11.38, 33.42], [0.5, 2.07, 33.1], [0.5, 12.8, 32.63], [0.5, 10.15, 32.2], [2.46, 0.84, 31.85], [2.46, 9.64, 30.55], [0.5, 12.0, 30.31], [2.49, 0.75, 28.82], [2.47, 11.45, 28.75], [2.41, 8.81, 28.19], [0.53, 12.9, 27.82], [0.45, 10.31, 27.5]], "relaxed_positions_A": [[2.94, 6.17, 6.55], [0.98, 7.31, 6.94], [2.94, 3.99, 6.85], [2.94, 8.26, 8.63], [0.98, 4.75, 8.37], [0.98, 0.52, 9.69], [0.98, 9.41, 9.99], [2.94, 6.09, 10.08], [2.95, 12.85, 10.07], [0.98, 2.71, 10.14], [0.98, 7.27, 10.88], [0.98, 11.58, 11.61], [2.95, 1.8, 11.7], [2.95, 6.09, 12.42], [2.95, 10.66, 13.14], [0.98, 0.51, 13.2], [0.98, 7.21, 13.22], [2.95, 3.96, 13.28], [2.95, 12.78, 14.0], [2.95, 8.49, 14.74], [0.98, 4.91, 14.8], [0.98, 0.62, 15.53], [0.98, 9.43, 16.26], [2.95, 6.18, 16.31], [2.95, 12.88, 16.34], [0.98, 2.73, 16.39], [0.98, 7.32, 17.12], [0.98, 11.6, 17.85], [2.95, 1.79, 17.91], [2.95, 6.08, 18.65], [2.95, 10.66, 19.37], [0.98, 0.51, 19.43], [0.98, 7.21, 19.45], [2.95, 3.96, 19.5], [2.95, 12.81, 20.19], [2.95, 8.46, 20.91], [0.98, 4.88, 21.07], [0.95, 0.79, 21.8], [0.98, 9.41, 22.38], [2.95, 6.18, 22.61], [2.92, 13.03, 22.52], [0.92, 2.83, 22.89], [0.98, 7.24, 22.95], [0.97, 11.61, 23.88], [2.88, 1.72, 24.33], [2.97, 10.35, 25.16], [0.89, 0.34, 25.7], [2.5, 12.19, 26.44], [2.48, 4.23, 39.59], [0.51, 6.65, 39.38], [2.47, 8.68, 38.03], [2.47, 6.08, 37.61], [2.47, 3.4, 37.17], [0.51, 7.5, 36.68], [0.51, 4.86, 36.52], [2.47, 6.97, 35.06], [2.48, 2.59, 34.8], [0.51, 4.7, 33.48], [2.48, 8.79, 33.16], [2.47, 6.12, 32.69], [2.47, 3.52, 32.22], [0.51, 7.57, 31.9], [0.51, 3.03, 30.54], [2.48, 5.38, 30.28], [0.48, 7.33, 27.78], [0.51, 4.68, 28.62], [0.52, 2.18, 28.15], [2.45, 6.02, 27.88], [2.5, 3.62, 27.16], [0.51, 10.92, 39.59], [2.47, 13.34, 39.38], [0.51, 1.98, 38.03], [0.51, 12.78, 37.61], [0.51, 10.1, 37.17], [2.47, 0.8, 36.68], [2.47, 11.56, 36.52], [0.51, 0.28, 35.06], [0.51, 9.29, 34.8], [2.48, 11.4, 33.48], [0.51, 2.09, 33.16], [0.51, 12.82, 32.69], [0.51, 10.17, 32.26], [2.47, 0.88, 31.86], [2.48, 9.56, 30.55], [0.52, 11.98, 30.37], [2.5, 0.73, 28.85], [2.48, 11.42, 28.83], [2.44, 8.82, 28.16], [0.54, 12.93, 27.83], [0.47, 10.38, 27.54]], "largest_force_eV_per_A": 0.048}, "notes_on_the_results": {"warnings": ["YCuS₂'s bare levels, and so the dipole, are those of its partly filled plane, and may be far from a real surface's. So may the line-up, where the crystals hardly bond."]}, "run_times": ["structure search with the learned potential PET-MAD and D3 (90 atoms): 176 s on 16 vCPUs (AMD EPYC).", "r²SCAN+rVV10 potentials and edges of a bulk crystal in our DFT code (16 atoms): 5 s on 16 vCPUs (AMD EPYC).", "HSE06 band edges of a bulk crystal in our DFT code (16 atoms): 10 s on 16 vCPUs (AMD EPYC).", "r²SCAN+rVV10 relaxation of a slab in our DFT code, 7 runs (42 to 90 atoms): 62 to 418 s each on 16 vCPUs (AMD EPYC, Intel Xeon).", "r²SCAN+rVV10 single point of a slab in our DFT code, 7 runs (42 to 90 atoms): 73 to 656 s each on 16 vCPUs (Intel Xeon)."]}